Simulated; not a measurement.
{"step": "CCHCHCHC* → CHCHC* + CHC*", "face": "Ru(10-11)", "method": "r²SCAN+rVV10 single points in two plane-wave PAW programs, our DFT code and VASP 6.6.1 (at 600 eV, mostly on its GW or hard potentials, with real-space projectors and from a rough start in RPBE), on a saddle and the minima on its two sides, as rev-vdW-DF2 made them from a learned potential's path. They share the slab of 56 atoms, the k-mesh and the smearing. Both values are without spin, so that they can be compared. rev-vdW-DF2 found no moment at the saddle, though r²SCAN may have a lower, magnetic state. The minima needn't be the lowest states of the reactants and products, and a star marks what is adsorbed. This tests the programs, and says nothing of the functional's own error.", "bonded": {"before": "C to 3 Ru; C to 1 Ru (×2); C to 4 Ru", "top": "C to 3 Ru; C to 1 Ru; C to 2 Ru (×2); C to 4 Ru", "after": "C to 3 Ru (×2); C to 1 Ru; C to 2 Ru; C to 4 Ru"}, "top_above_the_minimum_before_it_eV": {"our DFT code": 1.102, "VASP": 1.102, "difference": "0.000 eV, 0.0% of their mean size"}, "top_above_the_minimum_after_it_eV": {"our DFT code": 0.481, "VASP": 0.481, "difference": "0.000 eV, 0.0% of their mean size"}, "run_times": ["r²SCAN+rVV10 single point on a slab in our DFT code, with a search for lower electronic states, 3 runs (64 atoms): 132 to 170 s each on 16 vCPUs (AMD EPYC, Intel Xeon)."]}